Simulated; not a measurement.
{"film": "amorphous Ga–Zn oxide (Ga:Zn = 1:5)", "defect": "an added N₂ molecule", "series": "N₂ molecules in amorphous Ga–Zn oxide (Ga:Zn = 1:5), from site to site", "method": "Plane-wave PAW DFT in our DFT code, at the one k-point (¼, ¼, ¼) and at the film's own fixed lattice. r²SCAN found the structures, with the middle of a smooth cutoff at 330 eV in the searches and then at 540 eV. HSE06, DD-PBE0 and HISS are single points at those structures, at 510 eV. DD-PBE0 has 1/ε∞ = 0.288 of exact exchange, by the film's calculated ε∞, and HISS is a double range-separated hybrid. An even number of electrons was relaxed without spin, and then tested for a lower magnetic state in r²SCAN, but not in the hybrids. \"HSE06, relaxed\" is no single point, but has each structure converged again in HSE06. At each charge DFT relaxed starting structures about the site. Where a first round of those gave a form of the wanted sort, with an even number of electrons, a learned potential proposed more. The lowest form of that sort was taken, which needn't be the lowest in the cell. Where hops were searched, it then settled, step by step, into any lower minimum that it reaches with its charge kept, either over less than 0.2 eV or, if that minimum is no hop away, by a way no higher than its lowest hop. The film wasn't annealed about it. Only whole, neutral N₂ was searched. The first starts lay within about 3.5 Å of the chosen O, and were followed wherever they relaxed to. No dispersion correction was added, which would lower a molecule's energy in the film. Its turning and rattling are treated as harmonic vibrations, which is crude in a wide void. A formation energy counts from the free molecule at rest. The edges are from a 2×2×2 mesh through Γ. Electrons that spread over more than a quarter of the atoms are the band's, and give no value. Atoms' charges and spins, lengths and harmonic wavenumbers are r²SCAN's, the last with all but the defect's own atoms held. A free energy adds the ideal gases, those atoms' modes and an O₂'s spin states, less the chosen O's three modes for each O of the film that those atoms include or replace, and no other change in the film's vibrations or edges. To see whether the glass itself had relaxed, each of r²SCAN's forms was undone and relaxed, which can miss a gain. A form one hop away wasn't, and may include one. It's the end of a hop that was recorded, and others may end lower. In, Ga and Zn count as bonded to O, F or N within 2.65, 2.35 and 2.5 Å, and to Cl within 0.35 more. Two anions are bonded within 2.1 Å, or 2.3 with Cl. A metal's count of O leaves out an added O₂. Its bond to O is broken or made if it passes that length by 0.15 Å on both sides. Coordinates are in Å from the middle of the defect's anions, or from the O that has most of a lone hole, as are a form's distances to the chosen site and to other forms. The film's change leaves out any atom that is added or taken out, with its bonds.", "film's_making": "The film is modelled by 7 cubic, periodic and stoichiometric cells of 150 atoms, with no surface and no hydrogen of their own. A learned potential cooled each from a melt, at 30 K/ps from 1,900 to 700 K, at no pressure. Most compositions were cooled more slowly, but those like this one then tend to crystallise. 1 more of this film's cells was dropped for beginning to crystallise. r²SCAN relaxed the cells to zero pressure, though a cube keeps a shear stress of about 1 GPa, and aged them: it put a vacancy (neutral, and +2) or a proton at each O, or a hydride beside each metal atom, relaxed, undid that and relaxed again, and kept any form that was over 0.04 eV lower with no O–O or metal–metal bond. A wider search can still find lower ones. A sputtered or ALD film isn't made so, and its structure may differ.", "known_errors": "At 30 sites of ten such defects in three compositions, r²SCAN's search was repeated with up to twice the starts and other random shakes. Of their 55 forms, 51 kept their energy within 0.05 eV. The other four differed by 0.3 to 0.5 eV (20 to 35% of r²SCAN's mean gap), two each way, so a search can miss a lower form. In cells four times as large, relaxed again in r²SCAN at the lower cutoff and with no new search, 55 formation energies moved by 0.13 eV, and 39 levels by 0.12 (root mean squares; both about 9% of that gap). Those of charged added O, of two holes and of two trapped electrons moved by up to 0.5. At the same structures, 16 r²SCAN levels differed in VASP by 0.04 eV, and 47 formation energies by 0.08 (root mean squares; 3 and 6% of that gap).", "lab_check": "No energy or level of this defect in an amorphous film was compared with a measurement, so those and their trends with composition are unchecked.", "cell": {"atoms": "Ga12 Zn60 O78", "side_Å": 12.43, "film's_density_g/cm³": 5.27}, "site": "cell 1, site 116, an O that was chosen beside its cell's widest void", "cell's_gap_eV": {"r²SCAN": 1.38, "HSE06": 2.58, "DD-PBE0": 3.65, "HISS": 3.5, "HSE06, relaxed": 2.58}, "charges": [{"charge": "0", "starting_structures": "27", "it_is": "an N₂ molecule", "bonds": ["N–N at 1.096 Å"], "its_anions": [{"atom": "N", "its_metals_(and_how_many_O_each_has)": "none", "Bader_charge_e": -0.01}, {"atom": "N", "its_metals_(and_how_many_O_each_has)": "none", "Bader_charge_e": -0.09}], "from_the_chosen_site_Å": 2.68, "film's_change": {"furthest_move": "O by 0.20 Å"}, "atoms_within_3.5_Å_xyz": "N -0.41 0.25 0.27; N 0.41 -0.25 -0.27; O -2.50 -0.94 -0.93; Zn -2.44 1.05 -1.34; O -0.93 -1.09 2.65; O 0.83 1.72 2.34; Zn 2.60 -0.31 -1.51; O -0.04 -2.97 0.58; O -1.37 2.74 -0.20; Zn 2.44 0.61 1.87; O 2.96 1.04 0.07; Ga 0.49 -2.19 2.20; O 1.85 1.20 -2.39; Zn -1.41 -1.39 -2.64; O 2.07 -1.27 2.26; Zn 0.21 3.11 1.13; Zn -2.05 -2.64 0.08; Zn -0.55 0.74 3.23; Zn 1.09 -3.04 -1.09; O -1.58 0.57 -3.00; O 0.34 -2.20 -2.66", "its_own_atoms'_wavenumbers_cm⁻¹": [2368, 237, 192, 182, 148, 124], "formation_energy_eV": {"r²SCAN": 0.46, "HSE06": 0.85, "DD-PBE0": 0.82, "HISS": 0.75, "HSE06, relaxed": 0.85}, "to_add_for_a_free_energy_eV": {"against": "1 bar of N₂", "100 °C": 0.59}}], "note_on_the_runs": "A run of rough relaxations has up to four, with the time of all and the steps of the longest.", "run_times": ["rough r²SCAN relaxations of a search, in our DFT code, 8 runs (150 to 152 atoms): 56 to 948 s each on 4 vCPUs (AMD EPYC, Intel Xeon).", "relaxations with a learned potential, and not DFT (152 atoms): 5 s on one shared H100.", "r²SCAN relaxation and single point, in our DFT code, 2 runs (150 to 152 atoms): 200 to 352 s each on 8 vCPUs (AMD EPYC, Intel Xeon).", "single points in HSE06, DD-PBE0, HISS, with the search for lower states, in our DFT code (152 atoms): 49 s on one H100.", "HSE06 relaxation and single point, in our DFT code (152 atoms): 36 s on one H100.", "r²SCAN force constants by finite differences, in our DFT code, 2 runs (150 to 152 atoms): 309 to 313 s each on 8 vCPUs (AMD EPYC).", "the molecule N₂ in each method, with its modes, in our DFT code (2 atoms): 271 s on 8 vCPUs (AMD EPYC 9755).", "rough r²SCAN relaxations of a search, in our DFT code (150 atoms): 29 s on 8 vCPUs (AMD EPYC).", "single points in HSE06, DD-PBE0, HISS, with the search for lower states, in our DFT code (150 atoms): 35 s on one H200.", "HSE06 relaxation and single point, in our DFT code (150 atoms): 19 s on one H200.", "single points in r²SCAN, HSE06, DD-PBE0, HISS, with the search for lower states, in our DFT code (150 atoms): 97 s on one H200.", "single points in HSE06, with the search for lower states, in our DFT code (150 atoms): 37 s on one H200."]}